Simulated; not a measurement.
{"reaction": "WO2Cl2 + SiH4 → WO(SiH3)(OH)Cl2", "what": "Addition in the gas: the H–SiH3 bond of SiH4 adds across W=O, with SiH3 going to W.", "about": "One reaction of two uncharged molecules in the gas. The first is a precursor for atomic layer or chemical vapour deposition, a fragment of one or the product of its earlier exchanges, and the other a co-reactant, etchant, by-product or radical that it may meet. Such reactions run where doses overlap, and are only analogues of those on a surface. The reaction was listed by rule, so the same pair may react faster in another way, and its molecules may never have been made. Each is taken as a monomer, though some, such as BH3 and many of Al's, dimerise. Formulas show which atoms are joined, and no multiple bonds.", "method": {"program": "PySCF 2.15.1, in Gaussian basis sets with density fitting. Elements beyond Kr have scalar-relativistic core potentials, and lighter ones no relativity.", "search": "The learned potential OrbMol-v2 searched each molecule's shapes, conformers and spins. It sought the path from random guesses with the bonds half made, and by drawing the free molecules together, and followed each saddle down on both sides. Isomers of one complex are taken to interconvert freely.", "structures": "The lowest few forms of each molecule and the lowest path's saddles were relaxed in ωB97X-D3(BJ), in def2-TZVP with def2-SVP on C and H. So were that path's intermediates, and the reactants' complex and the deepest one where the potential binds them by over 34 kJ/mol, in one whole spin. That functional also gave the harmonic vibrations (by finite differences), the dipoles, the Mayer bond orders and the Hirshfeld charges, whose free atoms are spherical, spin-restricted Hartree–Fock ones.", "energies": "Single points on those structures in def2-TZVPD, with no counterpoise correction. ωB97M-V is the main method, and each molecule has the spin that is lowest in it. Open shells are unrestricted, and so is a singlet saddle, pair's complex or molecule with a partly filled d shell, where ωB97X-D3(BJ) finds that lower. Those states were tested for stability only in that functional, from which the others start. The d⁰ molecules of Cr, Ru and Os were tested too, unless a doubt says otherwise, but are taken as open shells only where all four functionals prefer that by 8 kJ/mol or more, since exact exchange favours it. Other singlet molecules are restricted and untested. r²SCAN has no exact exchange, and usually puts barriers too low. Spin–orbit coupling is left out, but for the levels of free O, OH and halogen atoms, which are from separate first-order PBE0 runs in our DFT code.", "CCSD(T)": "On restricted Hartree–Fock orbitals with a frozen core, in def2-TZVPP, plus MP2's change on going to def2-QZVPP. It isn't extrapolated to a complete basis. Transition metals' outer s and p shells, and the d shells of Ga to Br and In to I, are correlated in these valence bases with no counterpoise correction, which overbinds their saddles and complexes (by up to 26 kJ/mol, or 39%, in a few tests in MP2).", "thermal_terms": "Ideal gases at 1 bar, of rigid rotors with unscaled harmonic vibrations, each in one conformer. The entropy of modes under about 100 cm⁻¹ is damped by Grimme's formula. All the methods share these terms.", "rates": "Transition-state theory from the free reactants over each saddle, with Eckart's tunnelling. That is in series with their meeting, as hard spheres 5 Å across, and with the products' parting, by detailed balance with such a meeting (or for a single product, with its falling apart at kT/h). They're forward rates, in the limit of high pressure, with any complex in a steady state. An error of 10 kJ/mol changes one eightfold at 300 °C. The shared entropies' error can be tenfold too, and isn't in the spread."}, "known_errors": ["Against measurements on small molecules, ωB97M-V missed three of our five marks. Its reaction enthalpies are off by 7 kJ/mol on average (8%) in 27 cases with no transition metal, which passed, and by 20 (24%) in 14 with one, which missed. Its 16 rates of abstraction are off threefold on average, which passed. Its 12 other rates are off twentyfold, and their changes between like cases by 106%, which missed. The worst are its only two of transition metals: Ti(NMe2)4 with NH3 is ten million times too slow, for no known reason, and Fe(CO)4 with H2, which changes spin, 20,000 times too fast. Its 20 activation energies are off by 7 kJ/mol (42%), which missed. In that order CCSD(T), which lacks that Ti case, is off by 6%, 16%, elevenfold, eightfold and 21%. Four more cases have no calculated rate. Nearly all the rates are of silanes and germanes, and none is of Mo, W, Ru, Rh or Ir, nor of an exchange between centres, a silylation, an addition to an oxo or a transfer of O.", "In 47 random cases with a rate, most of them small, a separate search from other random starts gave one over ten times higher in 1 (2%), by 300,000 times, and over ten times lower in 2.", "DFT refines only the potential's lowest saddle for a stage, unless that fails. "], "molecules": {"WO2Cl2": {"spin": "singlet", "charges_e": ["W +0.78"], "dipole_D": 1.84, "symmetry_number": 2}, "SiH4": {"spin": "singlet", "reacting_bonds": ["H–Si 1.48 Å, order 0.96"], "dipole_D": 0.0, "symmetry_number": 12}, "WO(SiH3)(OH)Cl2": {"spin": "singlet", "reacting_bonds": ["W–Si 2.57 Å, order 0.94", "H–O 0.97 Å, order 0.92"], "charges_e": ["W +0.64"], "dipole_D": 2.57, "symmetry_number": 1}}, "the_parted_bond_in_the_product": "H–Si 4.52 Å, order 0.00", "reaction_enthalpy_at_298_K_kJ_mol": {"ωB97M-V": 37.7, "PW6B95-D3(BJ)": 39.6, "PBE0-D3(BJ)": 31.0, "r²SCAN-D4": 49.4, "CCSD(T)": 56.2, "range": "25.2 kJ/mol, 59% of their mean size", "signs": "agree"}, "of_which_zero_point_kJ_mol": 11.0, "reaction_entropy_at_298_K_J_mol_K": -131.2, "ωB97M-V_reaction_free_energy_at_1_bar_kJ_mol": {"100 °C": 87.1, "200 °C": 100.6, "300 °C": 113.8, "400 °C": 126.8}, "paths": [{"whole_spin": "singlet", "tries": 192, "path": "The lowest found. A lower one may exist.", "stages": [{"saddle_between": "the reactants' complex and the product, by descents in DFT", "imaginary_mode_cm-1": "1434i", "enthalpy_over_the_free_reactants_at_298_K_kJ_mol": {"ωB97M-V": 164.2, "PW6B95-D3(BJ)": 156.5, "PBE0-D3(BJ)": 143.0, "r²SCAN-D4": 151.6, "CCSD(T)": 164.2, "range": "21.2 kJ/mol, 14% of their mean size", "signs": "agree"}, "of_which_zero_point_kJ_mol": 0.4, "entropy_at_298_K_J_mol_K": -140.0, "parting": ["H–Si 1.88 Å, order 0.30"], "forming": ["W–Si 2.74 Å, order 0.62", "H–O 1.27 Å, order 0.39"], "other_bonds_between_the_two": ["W–H 1.87 Å, order 0.23"], "charge_on_the_first_reactants_atoms_e": -0.13, "structure_Å": "W 0.00 0.00 0.00; Cl -1.18 1.54 1.29; Cl -2.02 -0.59 -0.89; O 0.89 0.70 -1.24; O 0.79 -1.53 0.47; Si 1.74 1.11 1.80; H 1.74 2.45 1.17; H 1.34 -0.61 1.16; H 1.16 1.11 3.16; H 3.14 0.60 1.84"}]}], "rates": {"°C": [100, 200, 300, 400], "log10_rate_constant_cm3_per_molecule_and_s": {"ωB97M-V": [-36.0, -31.3, -28.1, -25.8], "PW6B95-D3(BJ)": [-34.9, -30.4, -27.4, -25.2], "PBE0-D3(BJ)": [-33.0, -28.9, -26.2, -24.1], "r²SCAN-D4": [-34.2, -29.9, -26.9, -24.8], "CCSD(T)": [-36.0, -31.3, -28.1, -25.8], "range": [3.0, 2.4, 1.9, 1.7]}, "ωB97M-V_log10_chance_per_collision": [-26.6, -21.9, -18.8, -16.5], "ωB97M-V_limited_at_300_°C_by": "a saddle", "ωB97M-V_tunnelling_factor_at_the_highest_saddle": [5.5, 2.5, 1.8, 1.5]}, "doubts": ["A single product has to lose its energy in collisions, so at a reactor's low pressure the rate can be far lower, or the product may fall apart in another way."], "run_times": ["search over shapes, conformers and spins, with the learned potential OrbMol-v2, 3 runs (5 to 10 atoms): 13 to 32 s each on 4 vCPUs (Intel Xeon).", "ωB97X-D3(BJ) relaxations and vibrations, and single points in four functionals, in PySCF, 2 runs (5 to 10 atoms): 180 to 1,712 s each on 8 vCPUs (AMD EPYC).", "ωB97X-D3(BJ) relaxations and vibrations, and single points in four functionals, in PySCF (5 atoms): 24 s on 4 vCPUs (AMD EPYC).", "search for a reaction's path, with the learned potential OrbMol-v2, 2 runs (10 atoms): 193 to 343 s each on 16 vCPUs (Intel Xeon).", "ωB97X-D3(BJ) saddle search and vibrations, and single points in four functionals, in PySCF (10 atoms): 1,242 s on 8 vCPUs (AMD EPYC).", "CCSD(T) in a triple-zeta basis, and MP2 in that and a quadruple-zeta one, in PySCF, 2 runs (10 atoms): 1,277 to 1,558 s each on 16 vCPUs (AMD EPYC).", "CCSD(T) in a triple-zeta basis, and MP2 in that and a quadruple-zeta one, in PySCF (5 atoms): 248 s on 8 vCPUs (AMD EPYC).", "CCSD(T) in a triple-zeta basis, and MP2 in that and a quadruple-zeta one, in PySCF (5 atoms): 38 s on 4 vCPUs (AMD EPYC)."]}